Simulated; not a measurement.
{"property": "segregation of a dopant, solute or vacancy to a planar fault", "host": "CdTe", "host_structure": "zinc-blende", "fault": "intrinsic stacking fault on (1 1 1)", "guest": "Fe on a site of Cd, at a charge of +1", "series": ["Guests on sites of Cd at the intrinsic stacking fault on (1 1 1) in zinc-blende CdTe"], "definition": "A segregation energy is that of the cell with the guest at a site, less that with it at the reference, 8.1 Å from the fault's middle. A negative one means that the fault binds the guest. The cell has a uniform background of opposite charge, and no free carriers. The record is for this charge alone, which needn't be the stable one. The fault is polar: in r²SCAN an electron's potential energy steps by +0.015 eV across it, as the height rises towards the cation face. So a positive guest lies 0.015 eV higher anywhere below the fault, until free carriers screen the step. Its energies are shifted to count from the crystal on the other side, with the repeated cell's own field taken out. Every method takes r²SCAN's step, so they agree more than they otherwise would.", "method": "r²SCAN, with plane waves and PAW, in a fixed periodic cell of 120 sites, in which the faults lie 19 Å apart and the guest 16.1 Å from its images. The learned potential PET-MAD, which knows no charge, relaxed 20 starts, with the guest or its neighbours pushed off each site. r²SCAN relaxed every atom, from each ideal site, shaken and without symmetry. The plane waves faded out smoothly about a cutoff of 510 eV, with Gaussian smearing of 0.01 eV, and energies are taken to zero width. The k-mesh was 2×2×1, shifted off Γ. The DFT code's search for lower electronic states ran on each final structure, and included magnetic ones. HSE06 and PBEsol repeated the main sites as single points on r²SCAN's structures, at 390 and 390 eV. The structures were scaled by 0.990 for PBEsol, which brings the pure host to that functional's own volume. There is no spin–orbit coupling, and no vibration or temperature. Neighbours are listed out to 3.46 Å, or to 1.22 times the nearest one's distance if that is more.", "known_errors": "No segregation energy has been checked against a measurement. Wider or longer cells moved ten guests' energies by 0.003 eV (3%) on average, and at most by 0.019. A search with about three times the starts, and harder shakes, changed one of 32 cases drawn at random by over 0.01 eV: an interstitial H, by 0.08. None of those guests had a lone pair.", "segregation_energy_on_the_site_nearest_the_fault's_middle_eV": {"r2SCAN": 0.008, "HSE06": 0.005, "PBEsol": 0.004}, "agreement": "Every method is within 0.01 of zero.", "lowest_site_near_the_fault": {"height_ang": 4.27, "segregation_energy_eV": {"r2SCAN": 0.005, "HSE06": 0.002, "PBEsol": 0.005}}, "sites": [{"height_ang": 0.48, "segregation_energy_eV": {"r2SCAN": 0.008, "HSE06": 0.005, "PBEsol": 0.004}, "r2SCAN": {"without_the_guest": {"stacking": "hexagonal", "neighbours_ang": "4 Te at 2.842", "bader_charge_e": 0.63}, "neighbours_ang": "1 Te at 2.634, 3 Te at 2.641", "move_off_the_site_ang": 0.01, "bader_charge_e": 0.88, "moment_muB": 3.71, "gap_on_a_mesh_that_misses_the_band_edges_eV": 0.75}}, {"height_ang": -3.32, "segregation_energy_eV": {"r2SCAN": 0.012, "HSE06": 0.013, "PBEsol": 0.008}, "r2SCAN": {"without_the_guest": {"stacking": "hexagonal", "neighbours_ang": "4 Te at 2.842", "bader_charge_e": 0.62}, "neighbours_ang": "1 Te at 2.633, 3 Te at 2.641", "move_off_the_site_ang": 0.01, "bader_charge_e": 0.88, "moment_muB": 3.71, "gap_on_a_mesh_that_misses_the_band_edges_eV": 0.74}}, {"height_ang": 4.27, "segregation_energy_eV": {"r2SCAN": 0.005, "HSE06": 0.002, "PBEsol": 0.005}, "r2SCAN": {"without_the_guest": {"stacking": "cubic", "neighbours_ang": "4 Te at 2.840", "bader_charge_e": 0.62}, "neighbours_ang": "1 Te at 2.634, 3 Te at 2.639", "move_off_the_site_ang": 0.02, "bader_charge_e": 0.88, "moment_muB": 3.71, "gap_on_a_mesh_that_misses_the_band_edges_eV": 0.74}}, {"height_ang": -7.11, "segregation_energy_eV": {"r2SCAN": 0.018}, "r2SCAN": {"without_the_guest": {"stacking": "cubic", "neighbours_ang": "4 Te at 2.839", "bader_charge_e": 0.62}, "neighbours_ang": "1 Te at 2.633, 3 Te at 2.639", "move_off_the_site_ang": 0.0, "bader_charge_e": 0.87, "moment_muB": 3.71, "gap_on_a_mesh_that_misses_the_band_edges_eV": 0.73}}, {"height_ang": 8.05, "role": "the reference", "stands_at_eV": 0.0, "r2SCAN": {"without_the_guest": {"stacking": "cubic", "neighbours_ang": "4 Te at 2.839", "bader_charge_e": 0.62}, "neighbours_ang": "4 Te at 2.637", "move_off_the_site_ang": 0.01, "bader_charge_e": 0.87, "moment_muB": 3.71, "gap_on_a_mesh_that_misses_the_band_edges_eV": 0.74}}], "clean_fault_r2SCAN": {"energy_mJ_per_m2": 9.3, "expansion_along_the_normal_ang": 0.017, "volume_for_each_site_ang3": 35.28}, "perfect_crystal_r2SCAN": {"space_group": "F-43m (216)", "unstrained_cell_to_which_the_indices_refer": {"a_ang": 6.558, "b_ang": 6.558, "c_ang": 6.558, "alpha": 90.0, "beta": 90.0, "gamma": 90.0}, "bulk_modulus_at_fixed_shape_and_sites_GPa": 40, "unstrained_gap_eV": 1.17}, "structures_r2SCAN": {"about": "The atoms are those nearest the guest, in Å from it, with z along the fault's normal.", "cell_ang": [[13.911, -8.031, 0.0], [0.0, 16.063, 0.0], [0.0, 0.0, 18.946]], "at_a_height_of_0.48_ang": ["Fe 0.000 0.000 0.000", "Te 0.000 0.000 2.634", "Te -2.156 -1.245 -0.881", "Te 0.000 2.490 -0.881", "Te 2.157 -1.245 -0.881", "Cd -4.616 0.028 0.017", "Cd -2.332 3.984 0.017", "Cd 2.333 3.984 0.017", "Cd 4.617 0.028 0.017", "Cd -2.283 -4.012 0.017", "Cd 2.284 -4.012 0.017", "Cd -2.293 -1.324 -3.786", "Cd 0.000 2.648 -3.786", "Cd 2.294 -1.324 -3.785", "Cd -2.321 -1.341 3.764", "Cd 0.000 2.681 3.764", "Cd 2.323 -1.341 3.765", "Te 0.000 0.000 -4.772"], "at_the_reference": ["Fe 0.000 0.000 0.000", "Te 0.001 0.001 2.634", "Te 2.156 1.245 -0.872", "Te 0.000 -2.489 -0.873", "Te -2.156 1.245 -0.873", "Cd 2.286 1.320 -3.775", "Cd 0.001 -2.638 -3.776", "Cd -2.284 1.319 -3.777", "Cd -2.322 -1.341 3.752", "Cd 2.325 -1.342 3.753", "Cd 0.000 2.684 3.753", "Cd -2.328 -3.987 0.018", "Cd -4.617 -0.023 0.019", "Cd -2.288 4.010 0.018", "Cd 2.290 4.011 0.018", "Cd 2.329 -3.988 0.018", "Cd 4.619 -0.023 0.018"]}, "run_times": ["r²SCAN relaxation of the perfect crystal, in the DFT code (2 atoms): 9 s on 8 vCPUs (AMD EPYC).", "r²SCAN relaxation of a fault, with single points of it and of the perfect crystal, in the DFT code, 2 runs (10 to 28 atoms): 30 to 155 s each on 16 vCPUs (AMD EPYC).", "a search of a guest's sites and forms on the learned potential PET-MAD (120 atoms): 49 s on 16 vCPUs (Intel Xeon).", "r²SCAN runs of the wide cell without a guest, in the DFT code, 2 runs (120 atoms): 83 to 125 s each on 16 vCPUs (AMD EPYC, AMD EPYC 9755).", "r²SCAN relaxation and single point of a guest at one site, in the DFT code, 5 runs (120 atoms): 1,161 to 1,826 s each on 16 vCPUs (Intel Xeon).", "HSE06 single points on r²SCAN's structures, in the DFT code (120 atoms): 173 s on one H100.", "PBEsol search for the perfect crystal's volume, in the DFT code (2 atoms): 4 s on 8 vCPUs (AMD EPYC).", "PBEsol single points on r²SCAN's structures, in the DFT code, 4 runs (120 atoms): 270 to 380 s each on 16 vCPUs (AMD EPYC 9755, Intel Xeon, Intel Xeon 6975P-C)."]}